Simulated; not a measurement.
{"reaction": "Rh(C2H4)2(acac) + SiH3N(CH3)2 → Rh(N(CH3)2)(C2H4)2 + SiH3OC(CH3)(CHC(CH3)(O))", "what": "Exchange of ligands in the gas: acac on Rh changes places with N(CH3)2 on the Si of SiH3N(CH3)2.", "abbreviations": {"acac": "acetylacetonate, C5H7O2"}, "about": "One reaction of two uncharged molecules in the gas. The first is a precursor for atomic layer or chemical vapour deposition, a fragment of one or the product of its earlier exchanges, and the other a co-reactant, etchant, by-product or radical that it may meet. Such reactions run where doses overlap, and are only analogues of those on a surface. The reaction was listed by rule, so the same pair may react faster in another way, and its molecules may never have been made. Each is taken as a monomer, though some, such as BH3 and many of Al's, dimerise. Formulas show which atoms are joined, and no multiple bonds.", "method": {"program": "PySCF 2.15.1, in Gaussian basis sets with density fitting. Elements beyond Kr have scalar-relativistic core potentials, and lighter ones no relativity.", "search": "The learned potential OrbMol-v2 searched each molecule's shapes, conformers and spins. It sought the path from random guesses with the bonds half made, and by drawing the free molecules together, and followed each saddle down on both sides. Isomers of one complex are taken to interconvert freely.", "structures": "The lowest few forms of each molecule and the lowest path's saddles were relaxed in ωB97X-D3(BJ), in def2-TZVP with def2-SVP on C and H. So were that path's intermediates, and the reactants' complex and the deepest one where the potential binds them by over 34 kJ/mol, in one whole spin. That functional also gave the harmonic vibrations (by finite differences), the dipoles, the Mayer bond orders and the Hirshfeld charges, whose free atoms are spherical, spin-restricted Hartree–Fock ones.", "energies": "Single points on those structures in def2-TZVPD, with no counterpoise correction. ωB97M-V is the main method, and each molecule has the spin that is lowest in it. Open shells are unrestricted, and so is a singlet saddle, pair's complex or molecule with a partly filled d shell, where ωB97X-D3(BJ) finds that lower. Those states were tested for stability only in that functional, from which the others start. The d⁰ molecules of Cr, Ru and Os were tested too, unless a doubt says otherwise, but are taken as open shells only where all four functionals prefer that by 8 kJ/mol or more, since exact exchange favours it. Other singlet molecules are restricted and untested. r²SCAN has no exact exchange, and usually puts barriers too low. Spin–orbit coupling is left out, but for the levels of free O, OH and halogen atoms, which are from separate first-order PBE0 runs in our DFT code.", "thermal_terms": "Ideal gases at 1 bar, of rigid rotors with unscaled harmonic vibrations, each in one conformer. The entropy of modes under about 100 cm⁻¹ is damped by Grimme's formula. All the methods share these terms.", "rates": "Transition-state theory from the free reactants over each saddle, with Eckart's tunnelling. That is in series with their meeting, as hard spheres 5 Å across, and with the products' parting, by detailed balance with such a meeting (or for a single product, with its falling apart at kT/h). They're forward rates, in the limit of high pressure, with any complex in a steady state. An error of 10 kJ/mol changes one eightfold at 300 °C. The shared entropies' error can be tenfold too, and isn't in the spread."}, "known_errors": ["Against measurements on small molecules, ωB97M-V missed three of our five marks. Its reaction enthalpies are off by 7 kJ/mol on average (8%) in 27 cases with no transition metal, which passed, and by 20 (24%) in 14 with one, which missed. Its 16 rates of abstraction are off threefold on average, which passed. Its 12 other rates are off twentyfold, and their changes between like cases by 106%, which missed. The worst are its only two of transition metals: Ti(NMe2)4 with NH3 is ten million times too slow, for no known reason, and Fe(CO)4 with H2, which changes spin, 20,000 times too fast. Its 20 activation energies are off by 7 kJ/mol (42%), which missed. In that order CCSD(T), which lacks that Ti case, is off by 6%, 16%, elevenfold, eightfold and 21%. Four more cases have no calculated rate. Nearly all the rates are of silanes and germanes, and none is of Mo, W, Ru, Rh or Ir, nor of an exchange between centres, a silylation, an addition to an oxo or a transfer of O.", "In 47 random cases with a rate, most of them small, a separate search from other random starts gave one over ten times higher in 1 (2%), by 300,000 times, and over ten times lower in 2.", "DFT refines only the potential's lowest saddle for a stage, unless that fails. "], "molecules": {"Rh(C2H4)2(acac)": {"spin": "singlet", "reacting_bonds": ["Rh–O 2.05 Å, order 0.36; summed over that group's 2 donor atoms, 0.72"], "charges_e": ["Rh +0.36"], "dipole_D": 1.29, "symmetry_number": 2}, "SiH3N(CH3)2": {"spin": "singlet", "reacting_bonds": ["Si–N 1.72 Å, order 1.11"], "charges_e": ["Si +0.34"], "dipole_D": 1.06, "symmetry_number": 1}, "Rh(N(CH3)2)(C2H4)2": {"spin": "singlet", "reacting_bonds": ["Rh–N 1.92 Å, order 0.73"], "charges_e": ["Rh +0.37"], "dipole_D": 0.78, "symmetry_number": 1}, "SiH3OC(CH3)(CHC(CH3)(O))": {"spin": "singlet", "reacting_bonds": ["Si–O 1.70 Å, order 0.90; summed over that group's 2 donor atoms, 1.13"], "charges_e": ["Si +0.35"], "dipole_D": 3.84, "symmetry_number": 1}}, "reaction_enthalpy_at_298_K_kJ_mol": {"ωB97M-V": 159.1, "PW6B95-D3(BJ)": 150.0, "PBE0-D3(BJ)": 151.1, "r²SCAN-D4": 151.9, "range": "9.1 kJ/mol, 6% of their mean size", "signs": "agree"}, "of_which_zero_point_kJ_mol": -3.7, "reaction_entropy_at_298_K_J_mol_K": 19.1, "ωB97M-V_reaction_free_energy_at_1_bar_kJ_mol": {"100 °C": 152.0, "200 °C": 150.0, "300 °C": 148.0, "400 °C": 145.9}, "paths": [{"whole_spin": "singlet", "tries": 92, "path": "The lowest found. A lower one may exist.", "stages": [{"saddle_between": "the reactants' complex and an intermediate with both the old and the new bonds, by descents on the potential, whose saddle is like this one", "imaginary_mode_cm-1": "112i", "enthalpy_over_the_free_reactants_at_298_K_kJ_mol": {"ωB97M-V": 48.1, "PW6B95-D3(BJ)": 50.6, "PBE0-D3(BJ)": 58.1, "r²SCAN-D4": 55.2, "range": "10.0 kJ/mol, 19% of their mean size", "signs": "agree"}, "of_which_zero_point_kJ_mol": 10.9, "entropy_at_298_K_J_mol_K": -225.8, "parting": ["Rh–O 2.31 Å, order 0.21; summed over that group's 2 donor atoms, 0.35", "Si–N 1.97 Å, order 0.65"], "forming": ["Rh–N 2.10 Å, order 0.38", "Si–O 1.83 Å, order 0.66"], "charge_on_the_first_reactants_atoms_e": 0.14, "structure_Å": "Rh 0.00 0.00 0.00; C -1.53 -0.48 -1.29; H -1.73 0.30 -2.03; H -2.43 -0.82 -0.77; C -0.44 -1.39 -1.47; H -0.53 -2.43 -1.14; H 0.22 -1.26 -2.33; C -1.30 -0.37 1.66; H -2.34 -0.21 1.38; H -0.93 0.26 2.47; C -0.64 -1.55 1.33; H -1.18 -2.35 0.81; H 0.26 -1.87 1.87; C -0.68 3.71 2.26; H -1.69 3.46 1.92; H -0.68 3.94 3.33; H -0.35 4.60 1.69; C 0.24 2.58 1.92; O 0.23 2.22 0.63; C 1.03 1.95 2.82; H 1.05 2.32 3.85; C 1.87 0.79 2.51; C 2.91 0.42 3.54; H 3.37 -0.54 3.27; H 2.47 0.36 4.54; H 3.69 1.20 3.56; O 1.76 0.11 1.49; C 0.44 1.52 -2.60; H 0.11 0.65 -3.19; H -0.43 2.13 -2.35; H 1.11 2.12 -3.24; N 1.14 1.10 -1.38; C 2.37 0.39 -1.76; H 3.08 1.08 -2.26; H 2.86 -0.02 -0.87; H 2.15 -0.44 -2.46; Si 1.69 2.69 -0.37; H 1.91 3.38 -1.70; H 2.95 2.10 0.13; H 1.68 4.00 0.42"}, {"no_barrier": "On the potential the free products can fall together into an intermediate with both the old and the new bonds with no barrier. ωB97X-D3(BJ) single points at 22 places on that approach, from +8 to -151 kJ/mol over those molecules in their lowest spins, show none over 4 kJ/mol, though one between two of them wouldn't show, and that functional and basis tend to bind more than ωB97M-V does."}], "lowest_complexes_found": [{"what": "the products' complex", "enthalpy_over_the_free_reactants_at_298_K_kJ_mol": {"ωB97M-V": -15.2, "PW6B95-D3(BJ)": -20.4, "PBE0-D3(BJ)": -16.5, "r²SCAN-D4": -11.5, "range": "8.9 kJ/mol, 56% of their mean size", "signs": "agree"}, "entropy_at_298_K_J_mol_K": -205.9, "parting": ["Rh–O 2.84 Å, order 0.00", "Si–N 1.88 Å, order 0.79"], "forming": ["Rh–N 2.12 Å, order 0.34", "Si–O 1.84 Å, order 0.68; summed over that group's 2 donor atoms, 1.25"], "other_bonds_between_the_two": ["Rh–Si 2.68 Å, order 0.24", "Rh–H 1.68 Å, order 0.48"], "charge_on_the_first_reactants_atoms_e": 0.16}, {"what": "an intermediate with both the old and the new bonds", "enthalpy_over_the_free_reactants_at_298_K_kJ_mol": {"ωB97M-V": 27.6, "PW6B95-D3(BJ)": 24.6, "PBE0-D3(BJ)": 32.0, "r²SCAN-D4": 34.0, "range": "9.4 kJ/mol, 32% of their mean size", "signs": "agree"}, "entropy_at_298_K_J_mol_K": -213.4, "parting": ["Rh–O 2.12 Å, order 0.14", "Si–N 1.93 Å, order 0.61"], "forming": ["Rh–N 2.12 Å, order 0.38", "Si–O 1.91 Å, order 0.56; summed over that group's 2 donor atoms, 0.78"], "charge_on_the_first_reactants_atoms_e": 0.22}]}], "rates": {"°C": [100, 200, 300, 400], "log10_rate_constant_cm3_per_molecule_and_s": {"ωB97M-V": [-30.9, -26.1, -23.1, -21.5], "PW6B95-D3(BJ)": [-29.6, -25.1, -22.6, -21.6], "PBE0-D3(BJ)": [-29.8, -25.3, -23.2, -22.2], "r²SCAN-D4": [-29.9, -25.3, -23.0, -22.0], "range": [1.3, 1.0, 0.6, 0.7]}, "ωB97M-V_log10_chance_per_collision": [-21.3, -16.6, -13.6, -12.1], "ωB97M-V_limited_at_300_°C_by": "the products' parting, so this is only a ceiling, and the need to line up can make the real rate far lower", "ωB97M-V_tunnelling_factor_at_the_highest_saddle": [1.0, 1.0, 1.0, 1.0]}, "run_times": ["search over shapes, conformers and spins, with the learned potential OrbMol-v2 (27 atoms): 146 s on 16 vCPUs (AMD EPYC).", "ωB97X-D3(BJ) relaxations and vibrations, and single points in four functionals, in PySCF (27 atoms): 2,553 s on 16 vCPUs (Intel Xeon).", "search over shapes, conformers and spins, with the learned potential OrbMol-v2, 3 runs (13 to 22 atoms): 20 to 99 s each on 4 vCPUs (AMD EPYC, Intel Xeon).", "ωB97X-D3(BJ) relaxations and vibrations, and single points in four functionals, in PySCF (13 atoms): 245 s on 4 vCPUs (AMD EPYC).", "ωB97X-D3(BJ) relaxations and vibrations, and single points in four functionals, in PySCF, 2 runs (18 to 22 atoms): 952 to 3,123 s each on 8 vCPUs (AMD EPYC).", "search for a reaction's path, with the learned potential OrbMol-v2 (40 atoms): 2,983 s on 16 vCPUs (AMD EPYC).", "ωB97X-D3(BJ) saddle search and vibrations, and single points in four functionals, in PySCF (40 atoms): 4,364 s on 32 vCPUs (AMD EPYC).", "ωB97X-D3(BJ) single points along a path, in PySCF (40 atoms): 2,447 s on 32 vCPUs (AMD EPYC).", "ωB97X-D3(BJ) relaxation of a complex, its vibrations, and single points in four functionals, in PySCF, 2 runs (40 atoms): 7,851 to 8,594 s each on 32 vCPUs (AMD EPYC)."]}